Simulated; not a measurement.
{"material": "Fd-3m ZrW₂(110) on F-43m CdSe(110)", "family": "metals on semiconductors and insulators", "design": {"substrate": "CdSe F-43m", "film": "ZrW2", "fit": 1}, "method": "One abrupt interface between two stoichiometric slabs in vacuum, at 0 K, with the film strained to the substrate. Indices are on the axes of each space group's standard setting. Each crystal was relaxed beforehand in r²SCAN+rVV10 in VASP. The learned potential PET-MAD ranked its faces and endings, and with D3 chose the arrangement, and but for magnetic metals and some other magnets set the film's thinning and inner displacements and each slab's far face, which DFT holds as they are. r²SCAN+rVV10 in our DFT code (PAW, 480 eV, dipole correction) relaxed up to 6 Å on each side of the interface, and the same atoms of each slab alone, for up to three pairs of endings. The values are those of the pair with the highest work of separation less the cost of its two cuts, which is the potential's less what the bare slabs gain in DFT. Band edges are those of the unstrained bulk crystals in HSE06, plus any spin–orbit shift from r²SCAN in VASP, lined up by the atoms' potentials in each slab's middle, and followed to the interface along any field there.", "check_against_measurements": {"summary": "The barriers were compared with published measurements on 249 pairs, whatever face was measured and with a pair's two barriers related by its measured gap, and were 0.45 eV off for electrons and 0.53 for holes (root mean square), with the largest misses on wide gaps. Their differences between two substrates under one metal beat predicting none, though for electrons only narrowly without the gaps of over 5 eV, but those between two metals on one substrate didn't: they were 0.44 eV off against 0.38, though 70% of those measured at 0.2 eV or more had the right sign. The works were compared with those of 62 pairs, mostly from liquid drops on ceramics or glass and then raised by 28% (the median by which the solid metals' calculated surface energies exceed their liquids' measured surface tensions), and were 0.76 J/m² too high on average, most of all on nitrides, SiC and diamond, and their differences were worse than predicting none (1.04 against 0.54 J/m²). The dipole is unchecked. Where two metals' barriers were calculated to differ by 0.65 eV or more, the measured difference was typically a third of that, so a ranking of metals is the calculation's, and may not hold in real contacts. The 25 electron barriers that were calculated at 0.6 eV or less, with 1.5 eV or more for holes, were 0.5 eV too low on average. About a fifth of the library was added after this comparison: most of its magnets, ordered alloys and semimetals, every crystal of over 24 atoms, and those with Pr, Nd or a noble gas. Eleven electron barriers with those metals, seven of them Cr's, were then 0.77 eV off, or 0.43 without Cr on BN, which was 2.2 eV too low. Three more were stopped unfinished.", "properties": {"electron barrier": {"bar": "missed, with an error in a change of substrate of 0.63 eV, against a bar of 0.40 and 1.31 for predicting no change", "least_change_taken_as_resolved": "0.65 eV"}, "hole barrier": {"bar": "missed, with an error in a change of substrate of 0.80 eV, against a bar of 0.40 and 1.71 for predicting no change", "least_change_taken_as_resolved": "0.8 eV"}}, "failed": {"a barrier's change between two metals on one substrate": "an error of 0.44 eV, against a bar of 0.40 and 0.38 for predicting no change", "work of separation": "an error in a change of 1.04 J/m², against a bar of 0.45 and 0.54 for predicting no change"}}, "known_limit": "Against measurements of liquid metals on crystals with a gap, this method's works of separation did worse than predicting no change. They are those of ideal, clean faces, and can be many times the measured ones, above all on diamond, SiC and nitrides. Our DFT code often warns that a k-mesh, which is shifted off Γ, lacks the crystal's symmetry. For 107 bulk crystals with that warning, the HSE06 gaps were within 0.1 eV of VASP's. Its effect on the slabs is untested.", "warnings": ["Nothing tests whether the two crystals would react, or whether this interface could be grown. Other faces, endings or oxygen contents can give very different values."], "caution": "Some of these results are doubtful; see the notes after them.", "substrate": {"formula": "CdSe", "space_group": "F-43m", "lattice_lengths_A": [6.111, 6.111, 6.111], "face": "(110)", "cells_in_the_ending": 1, "outer_planes_before_relaxing": "CdSe, CdSe at 2.2 Å", "hse06_gap_eV": 1.39, "r2scan_rvv10_gap_without_spin_orbit_coupling_eV": 1.01, "spin_orbit_coupling_included": true, "bare_ionisation_energy_eV": 6.18, "bare_electron_affinity_eV": 4.79}, "film": {"formula": "ZrW2", "space_group": "Fd-3m", "lattice_lengths_A": [7.607, 7.607, 7.607], "face": "(110)", "cells_in_the_ending": 1, "outer_planes_before_relaxing": "Zr₂W₂, W₂ at 1.3 Å, Zr₂W₂ at 2.7 Å", "note": "The lattice lengths are the unstrained crystal's, and the bare levels the strained film's.", "bare_work_function_eV": 4.18}, "fit": "2 cells of ZrW₂(110) on 3 of CdSe(110), with [001] along [1-1-2], in 79.2 Å² and 126 atoms; the film is strained by −1.6% and −1.6% in the plane and +1.2% along its normal", "values": {"electron_barrier_eV": -0.34, "hole_barrier_eV": 1.73, "work_of_separation_J_per_m2": 2.33, "shortest_distance_across_A": 2.6, "interface_dipole_eV": -0.26}, "standard_errors": {"electron_barrier_eV": 0.34, "hole_barrier_eV": 0.34, "interface_dipole_eV": 0.34}, "definitions": {"electron_barrier_eV": "The substrate's conduction edge less the Fermi level.", "hole_barrier_eV": "The Fermi level less the substrate's valence edge.", "work_of_separation_J_per_m2": "The energy to part the interface into two relaxed slabs, with the film still strained.", "shortest_distance_across_A": "The shortest distance between an atom of the substrate and one of the film.", "interface_dipole_eV": "How far joining raises the film's levels against the substrate's, from where a common vacuum level puts them.", "standard_errors": "Rough allowances for tied endings, a field in a slab, charge in r²SCAN's bands or a semimetal's gap on the k-mesh. They aren't statistical, and leave out the method's own error."}, "search": ["the learned potential PET-MAD, with D3's dispersion, relaxed 32 placings of 3 pairs of endings, and has a work of separation of 2.31 J/m² for this one", "CdSe ends, before relaxing and in one cell of its face, in CdSe, CdSe at 2.2 Å", "ZrW₂ ends, before relaxing and in one cell of its face, in Zr₂W₂, W₂ at 1.3 Å, Zr₂W₂ at 2.7 Å"], "other_endings": ["in the same DFT with ZrW₂ ending in W, Zr₂W₂ at 1.3 Å, W₂ at 2.7 Å, which ranks 0.10 J/m² behind: electron barrier −0.01 eV, hole barrier 1.40 eV, dipole −0.62 eV and work of separation 2.26 J/m² (its joined cell's furthest atom, of Se, moved 1.77 Å; less sure, for charge in r²SCAN's own bands, a negative barrier and a rearranged joined cell)", "in the same DFT with ZrW₂ ending in W₂, Zr₂W₂ at 1.3 Å, W₂ at 2.7 Å, which ranks 0.31 J/m² behind: electron barrier −0.02 eV, hole barrier 1.41 eV, dipole −1.04 eV and work of separation 2.05 J/m² (its joined cell's furthest atom, of Cd, moved 1.37 Å; less sure, for charge in r²SCAN's own bands, a negative barrier and a rearranged joined cell)"], "bonding": "shortest distance across 2.60 Å (W–Se, the film's atom first); contacts within 1.17 times their covalent radii and 0.7 Å of both atoms' shortest: W–Se 5.0 per nm² at 2.60–2.73 Å, Zr–Se 5.0 per nm² at 2.71–2.74 Å, W–Cd 10.1 per nm² at 2.72–3.14 Å, Zr–Cd 7.6 per nm² at 2.98–3.28 Å", "structure": {"cell_A": [[4.321, 6.111, 0.0], [-8.642, 6.111, 0.0], [0.0, 0.0, 50.4]], "symbols": "Cd Se Cd Se Cd Se Cd Se Cd Se Cd Se Cd Se Cd Se Cd Se Cd Se Cd Se Cd Se Cd Se Cd Se Cd Se Cd Se Cd Se Cd Se Cd Se Cd Se Cd Se Cd Se Cd Se Cd Se Cd Se Cd Se Cd Se Cd Se Cd Se Cd Se Cd Se Cd Se Cd Se W W Zr Zr W W W W Zr Zr W W W W Zr Zr W W W W Zr Zr W W W W Zr Zr W W W W Zr Zr W W W W Zr Zr W W W W Zr Zr W W W W Zr Zr W W W W Zr Zr W W", "substrate_atoms": 66, "positions_from_the_learned_potential_A": [[-4.32, 6.59, 7.97], [-2.15, 7.8, 7.24], [-2.16, 9.18, 9.46], [-4.32, 10.71, 9.63], [-4.32, 6.15, 11.79], [-2.16, 7.68, 11.7], [-2.16, 9.17, 13.9], [-4.32, 10.69, 13.9], [-4.32, 6.11, 16.06], [-2.16, 7.64, 16.06], [-2.16, 9.17, 18.22], [-4.32, 10.69, 18.22], [-4.32, 6.11, 20.38], [-2.16, 7.64, 20.38], [-2.16, 9.17, 22.54], [-4.32, 10.69, 22.54], [-4.33, 6.1, 24.69], [-2.17, 7.62, 24.7], [-2.19, 9.32, 26.65], [-4.32, 10.82, 26.93], [-4.54, 5.24, 29.48], [-2.52, 7.88, 29.07], [0.0, 0.48, 7.97], [-6.48, 7.8, 7.24], [2.17, 3.07, 9.46], [0.0, 4.6, 9.63], [0.01, 0.04, 11.79], [-6.48, 7.68, 11.7], [2.16, 3.06, 13.9], [-0.0, 4.58, 13.9], [0.0, 0.0, 16.06], [-6.48, 7.64, 16.06], [2.16, 3.06, 18.22], [-0.0, 4.58, 18.22], [-0.0, 0.0, 20.38], [-6.48, 7.64, 20.38], [2.16, 3.06, 22.54], [-0.0, 4.58, 22.54], [-0.02, 0.04, 24.65], [-6.48, 7.63, 24.71], [-6.42, 9.25, 26.76], [0.02, 4.59, 26.75], [-4.22, 10.52, 29.54], [-6.24, 7.85, 29.12], [0.0, 6.59, 7.97], [-2.15, 1.69, 7.24], [-2.16, 3.07, 9.46], [-4.32, 4.6, 9.63], [0.01, 6.15, 11.79], [-2.16, 1.57, 11.7], [-2.16, 3.06, 13.9], [-4.32, 4.58, 13.9], [0.0, 6.11, 16.06], [2.16, 7.64, 16.06], [-2.16, 3.06, 18.22], [-4.32, 4.58, 18.22], [0.0, 6.11, 20.38], [-2.16, 1.53, 20.38], [-2.16, 3.06, 22.54], [-4.32, 4.58, 22.54], [0.01, 6.14, 24.62], [-2.17, 1.55, 24.71], [-2.16, 3.15, 26.79], [-4.34, 4.66, 26.93], [-0.16, 6.01, 28.92], [1.92, 7.8, 28.99], [0.05, 7.2, 43.16], [-4.47, 5.39, 43.16], [-2.74, 3.26, 41.97], [-1.68, 9.34, 41.97], [-0.04, 4.77, 42.11], [-2.2, 6.29, 42.11], [-0.05, 2.48, 40.67], [-0.05, 7.06, 40.67], [-2.75, 7.83, 39.33], [-1.67, 4.77, 39.33], [-4.37, 3.24, 39.3], [-2.21, 1.72, 39.3], [-0.05, 7.07, 37.95], [-0.05, 2.48, 37.95], [-2.75, 3.25, 36.59], [2.65, 6.3, 36.59], [-0.05, 4.77, 36.59], [-2.21, 6.3, 36.59], [-0.05, 2.48, 35.25], [-0.05, 7.07, 35.25], [1.58, 4.76, 33.91], [-1.68, 4.78, 33.89], [-4.37, 3.27, 33.84], [-2.21, 1.72, 33.87], [-0.06, 7.07, 32.53], [-0.03, 2.45, 32.53], [-2.66, 3.26, 31.21], [2.56, 6.31, 31.2], [-0.04, 4.76, 31.37], [-2.13, 6.28, 31.14], [-4.27, 10.26, 43.16], [-0.14, 2.34, 43.16], [-7.06, 6.31, 41.97], [2.64, 6.28, 41.97], [-4.37, 7.82, 42.11], [2.12, 3.24, 42.11], [-4.37, 5.54, 40.67], [-4.37, 10.12, 40.67], [1.57, 4.78, 39.33], [-5.99, 7.82, 39.33], [-0.05, 0.19, 39.3], [-6.53, 4.77, 39.3], [-4.37, 10.12, 37.95], [-4.37, 5.54, 37.95], [-7.07, 6.3, 36.59], [-1.67, 9.36, 36.59], [-4.37, 7.83, 36.59], [2.11, 3.25, 36.59], [-4.37, 5.55, 35.21], [-4.37, 10.11, 35.21], [-2.76, 7.82, 33.85], [-5.97, 7.84, 33.86], [-0.05, 0.17, 33.85], [-6.53, 4.78, 33.84], [-4.38, 10.09, 32.42], [-4.36, 5.58, 32.4], [-7.06, 6.37, 31.26], [-1.68, 9.3, 31.25], [-4.35, 7.84, 31.06], [2.04, 3.29, 31.17]], "relaxed_positions_A": [[-4.32, 6.59, 7.97], [-2.15, 7.8, 7.24], [-2.16, 9.18, 9.46], [-4.32, 10.71, 9.63], [-4.32, 6.15, 11.79], [-2.16, 7.68, 11.7], [-2.16, 9.17, 13.9], [-4.32, 10.69, 13.9], [-4.32, 6.11, 16.06], [-2.16, 7.64, 16.06], [-2.16, 9.17, 18.22], [-4.32, 10.69, 18.22], [-4.32, 6.11, 20.38], [-2.16, 7.64, 20.38], [-2.16, 9.17, 22.54], [-4.32, 10.69, 22.54], [-4.33, 6.09, 24.71], [-2.16, 7.61, 24.67], [-2.16, 9.28, 26.68], [-4.33, 10.73, 26.9], [-4.63, 5.29, 29.52], [-2.51, 7.9, 29.13], [0.0, 0.48, 7.97], [-6.48, 7.8, 7.24], [2.17, 3.07, 9.46], [0.0, 4.6, 9.63], [0.01, 0.04, 11.79], [-6.48, 7.68, 11.7], [2.16, 3.06, 13.9], [0.0, 4.58, 13.9], [0.0, 0.0, 16.06], [-6.48, 7.64, 16.06], [2.16, 3.06, 18.22], [0.0, 4.58, 18.22], [0.0, 0.0, 20.38], [-6.48, 7.64, 20.38], [2.16, 3.06, 22.54], [0.0, 4.58, 22.54], [-0.03, 0.01, 24.7], [-6.49, 7.59, 24.67], [-6.42, 9.15, 26.77], [0.06, 4.55, 26.68], [-4.16, 10.52, 29.57], [-6.28, 7.86, 29.18], [0.0, 6.59, 7.97], [-2.15, 1.69, 7.24], [-2.16, 3.07, 9.46], [-4.32, 4.6, 9.63], [0.01, 6.15, 11.79], [-2.16, 1.57, 11.7], [-2.16, 3.06, 13.9], [-4.32, 4.58, 13.9], [0.0, 6.11, 16.06], [2.16, 7.64, 16.06], [-2.16, 3.06, 18.22], [-4.32, 4.58, 18.22], [0.0, 6.11, 20.38], [-2.16, 1.53, 20.38], [-2.16, 3.06, 22.54], [-4.32, 4.58, 22.54], [0.04, 6.16, 24.63], [-2.15, 1.57, 24.71], [-2.15, 3.16, 26.83], [-4.33, 4.65, 26.92], [-0.03, 5.9, 28.93], [1.97, 7.81, 29.01], [0.05, 7.21, 43.2], [-4.47, 5.4, 43.21], [-2.74, 3.27, 42.01], [-1.68, 9.35, 42.01], [-0.05, 4.78, 42.16], [-2.21, 6.31, 42.15], [-0.05, 2.49, 40.71], [-0.05, 7.08, 40.72], [-2.75, 7.84, 39.38], [-1.68, 4.78, 39.38], [-4.37, 3.26, 39.35], [-2.21, 1.73, 39.35], [-0.06, 7.08, 37.99], [-0.06, 2.49, 37.99], [-2.76, 3.26, 36.63], [2.64, 6.31, 36.63], [-0.05, 4.79, 36.63], [-2.22, 6.31, 36.63], [-0.06, 2.48, 35.28], [-0.06, 7.09, 35.28], [1.56, 4.78, 33.93], [-1.68, 4.79, 33.92], [-4.37, 3.28, 33.88], [-2.22, 1.73, 33.91], [-0.06, 7.08, 32.56], [-0.05, 2.46, 32.57], [-2.68, 3.27, 31.23], [2.54, 6.31, 31.23], [-0.08, 4.76, 31.4], [-2.12, 6.27, 31.13], [-4.27, 10.27, 43.2], [-0.15, 2.35, 43.21], [-7.06, 6.32, 42.01], [2.64, 6.29, 42.01], [-4.37, 7.83, 42.16], [2.11, 3.25, 42.15], [-4.37, 5.55, 40.71], [-4.37, 10.13, 40.72], [1.57, 4.79, 39.38], [-6.0, 7.84, 39.38], [-0.05, 0.2, 39.35], [-6.54, 4.78, 39.35], [-4.38, 10.13, 37.99], [-4.38, 5.55, 37.99], [-7.08, 6.31, 36.63], [-1.68, 9.37, 36.63], [-4.38, 7.84, 36.63], [2.1, 3.26, 36.63], [-4.37, 5.56, 35.24], [-4.38, 10.12, 35.25], [-2.77, 7.83, 33.86], [-5.98, 7.86, 33.87], [-0.06, 0.18, 33.88], [-6.53, 4.79, 33.87], [-4.4, 10.1, 32.47], [-4.35, 5.6, 32.45], [-7.06, 6.37, 31.3], [-1.69, 9.35, 31.29], [-4.37, 7.87, 31.12], [2.04, 3.36, 31.2]], "largest_force_eV_per_A": 0.055}, "notes_on_the_results": {"warnings": ["The Fermi level has reached r²SCAN's own conduction band, whose carriers hold it back, so the barriers are less sure. The edges are read just behind the relaxed atoms.", "A negative barrier's size isn't reliable, since the edges were corrected after the charge had settled, and the k-mesh misses the band's extremum. It means that there is little or no barrier, and that the other is about the gap.", "The joined cell has rearranged, moving an atom of Cd in CdSe by 1.8 Å, and another search could end elsewhere."]}, "run_times": ["structure search with the learned potential PET-MAD and D3 (126 atoms): 251 s on 16 vCPUs (AMD EPYC).", "r²SCAN+rVV10 potentials and edges of a bulk crystal in our DFT code (2 atoms): 6 s on 16 vCPUs (Intel Xeon).", "HSE06 band edges of a bulk crystal in our DFT code (2 atoms): 11 s on 16 vCPUs (Intel Xeon).", "r²SCAN+rVV10 relaxation of a slab in our DFT code, 7 runs (60 to 126 atoms): 56 to 2,095 s each on 16 vCPUs (AMD EPYC, Intel Xeon).", "r²SCAN+rVV10 single point of a slab in our DFT code, 3 runs (126 atoms): 234 to 366 s each on 60 vCPUs (AMD EPYC).", "r²SCAN+rVV10 single point of a slab in our DFT code, 4 runs (60 to 66 atoms): 41 to 215 s each on 16 vCPUs (AMD EPYC, Intel Xeon)."]}